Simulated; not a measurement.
{"reaction": "Ru(cod)(CO)2 + HCl → RuH(cod)Cl(CO)2", "what": "Oxidative addition in the gas: the metal inserts into the Cl–H bond of HCl.", "abbreviations": {"cod": "1,5-cyclooctadiene, C8H12"}, "about": "One reaction of two uncharged molecules in the gas. The first is a precursor for atomic layer or chemical vapour deposition, a fragment of one or the product of its earlier exchanges, and the other a co-reactant, etchant, by-product or radical that it may meet. Such reactions run where doses overlap, and are only analogues of those on a surface. The reaction was listed by rule, so the same pair may react faster in another way, and its molecules may never have been made. Each is taken as a monomer, though some, such as BH3 and many of Al's, dimerise. Formulas show which atoms are joined, and no multiple bonds.", "method": {"program": "PySCF 2.15.1, in Gaussian basis sets with density fitting. Elements beyond Kr have scalar-relativistic core potentials, and lighter ones no relativity.", "search": "The learned potential OrbMol-v2 searched each molecule's shapes, conformers and spins. It sought the path from random guesses with the bonds half made, and by drawing the free molecules together, and followed each saddle down on both sides. Isomers of one complex are taken to interconvert freely.", "structures": "The lowest few forms of each molecule and the lowest path's saddles were relaxed in ωB97X-D3(BJ), in def2-TZVP with def2-SVP on C and H. So were that path's intermediates, and the reactants' complex and the deepest one where the potential binds them by over 34 kJ/mol, in one whole spin. That functional also gave the harmonic vibrations (by finite differences), the dipoles, the Mayer bond orders and the Hirshfeld charges, whose free atoms are spherical, spin-restricted Hartree–Fock ones.", "energies": "Single points on those structures in def2-TZVPD, with no counterpoise correction. ωB97M-V is the main method, and each molecule has the spin that is lowest in it. Open shells are unrestricted, and so is a singlet saddle, pair's complex or molecule with a partly filled d shell, where ωB97X-D3(BJ) finds that lower. Those states were tested for stability only in that functional, from which the others start. The d⁰ molecules of Cr, Ru and Os were tested too, unless a doubt says otherwise, but are taken as open shells only where all four functionals prefer that by 8 kJ/mol or more, since exact exchange favours it. Other singlet molecules are restricted and untested. r²SCAN has no exact exchange, and usually puts barriers too low. Spin–orbit coupling is left out, but for the levels of free O, OH and halogen atoms, which are from separate first-order PBE0 runs in our DFT code.", "thermal_terms": "Ideal gases at 1 bar, of rigid rotors with unscaled harmonic vibrations, each in one conformer. The entropy of modes under about 100 cm⁻¹ is damped by Grimme's formula. All the methods share these terms."}, "known_errors": ["Against measurements on small molecules, ωB97M-V missed three of our five marks. Its reaction enthalpies are off by 7 kJ/mol on average (8%) in 27 cases with no transition metal, which passed, and by 20 (24%) in 14 with one, which missed. Its 16 rates of abstraction are off threefold on average, which passed. Its 12 other rates are off twentyfold, and their changes between like cases by 106%, which missed. The worst are its only two of transition metals: Ti(NMe2)4 with NH3 is ten million times too slow, for no known reason, and Fe(CO)4 with H2, which changes spin, 20,000 times too fast. Its 20 activation energies are off by 7 kJ/mol (42%), which missed. In that order CCSD(T), which lacks that Ti case, is off by 6%, 16%, elevenfold, eightfold and 21%. Four more cases have no calculated rate. Nearly all the rates are of silanes and germanes, and none is of Mo, W, Ru, Rh or Ir, nor of an exchange between centres, a silylation, an addition to an oxo or a transfer of O.", "In 47 random cases with a rate, most of them small, a separate search from other random starts gave one over ten times higher in 1 (2%), by 300,000 times, and over ten times lower in 2.", "DFT refines only the potential's lowest saddle for a stage, unless that fails. "], "molecules": {"Ru(cod)(CO)2": {"spin": "singlet", "charges_e": ["Ru +0.24"], "dipole_D": 3.51, "symmetry_number": 1}, "HCl": {"spin": "singlet", "reacting_bonds": ["Cl–H 1.28 Å, order 0.99"], "charges_e": ["Cl -0.13"], "dipole_D": 1.26, "symmetry_number": 1}, "RuH(cod)Cl(CO)2": {"spin": "singlet", "reacting_bonds": ["Ru–Cl 2.48 Å, order 0.83", "Ru–H 1.59 Å, order 0.82"], "charges_e": ["Ru +0.30"], "dipole_D": 5.97, "symmetry_number": 1}}, "the_parted_bond_in_the_product": "Cl–H 4.04 Å, order 0.03", "reaction_enthalpy_at_298_K_kJ_mol": {"ωB97M-V": -153.5, "PW6B95-D3(BJ)": -131.1, "PBE0-D3(BJ)": -129.7, "r²SCAN-D4": -129.1, "range": "24.4 kJ/mol, 18% of their mean size", "signs": "agree"}, "of_which_zero_point_kJ_mol": 13.1, "reaction_entropy_at_298_K_J_mol_K": -154.0, "ωB97M-V_reaction_free_energy_at_1_bar_kJ_mol": {"100 °C": -95.9, "200 °C": -80.3, "300 °C": -64.7, "400 °C": -49.2}, "paths": [{"whole_spin": "singlet", "tries": 192, "path": "The lowest found, which DFT didn't confirm whole, so it has no rate. A lower one may exist.", "stages": [{"no_saddle_in_DFT": "On the potential the free reactants can fall together into an intermediate with both the old and the new bonds with no barrier. ωB97X-D3(BJ) single points at 21 places on that approach, from +26 to -34 kJ/mol over those molecules in their lowest spins, rise by 5 kJ/mol, so there may be a barrier of up to about that, but a search from their top found no saddle of this reaction."}, {"no_saddle_in_DFT": "The potential has one between an intermediate with both the old and the new bonds and the product. DFT converged one from it, but its descents didn't reach those minima.", "electronic_energy_of_the_potentials_saddle_over_the_free_reactants_kJ_mol": {"ωB97M-V": -30.1, "PW6B95-D3(BJ)": -20.1, "PBE0-D3(BJ)": -24.5, "r²SCAN-D4": -22.7, "range": "10.0 kJ/mol, 41% of their mean size", "signs": "agree"}}], "lowest_complexes_found": [{"what": "an intermediate with both the old and the new bonds", "enthalpy_over_the_free_reactants_at_298_K_kJ_mol": {"ωB97M-V": -31.2, "PW6B95-D3(BJ)": -22.6, "PBE0-D3(BJ)": -29.5, "r²SCAN-D4": -28.1, "range": "8.6 kJ/mol, 31% of their mean size", "signs": "agree"}, "entropy_at_298_K_J_mol_K": -141.9, "parting": ["Cl–H 1.36 Å, order 0.73"], "forming": ["Ru–Cl 2.73 Å, order 0.33", "Ru–H 1.97 Å, order 0.16"], "charge_on_the_first_reactants_atoms_e": 0.03}, {"what": "the reactants' complex", "enthalpy_over_the_free_reactants_at_298_K_kJ_mol": {"ωB97M-V": -31.3, "PW6B95-D3(BJ)": -32.3, "PBE0-D3(BJ)": -35.9, "r²SCAN-D4": -38.0, "range": "6.7 kJ/mol, 19% of their mean size", "signs": "agree"}, "entropy_at_298_K_J_mol_K": -133.3, "parting": ["Cl–H 1.34 Å, order 0.82"], "forming": ["Ru–Cl 3.58 Å, order 0.09", "Ru–H 2.24 Å, order 0.11"], "charge_on_the_first_reactants_atoms_e": 0.13}]}], "run_times": ["search over shapes, conformers and spins, with the learned potential OrbMol-v2, 2 runs (25 to 27 atoms): 94 to 149 s each on 16 vCPUs (AMD EPYC, Intel Xeon).", "ωB97X-D3(BJ) relaxations and vibrations, and single points in four functionals, in PySCF, 2 runs (25 to 27 atoms): 3,634 to 4,830 s each on 16 vCPUs (AMD EPYC).", "search over shapes, conformers and spins, with the learned potential OrbMol-v2 (2 atoms): 10 s on 4 vCPUs (AMD EPYC).", "ωB97X-D3(BJ) relaxations and vibrations, and single points in four functionals, in PySCF (2 atoms): 8 s on 4 vCPUs (AMD EPYC).", "search for a reaction's path, with the learned potential OrbMol-v2, 2 runs (27 atoms): 1,184 to 1,371 s each on 16 vCPUs (AMD EPYC).", "ωB97X-D3(BJ) single points along a path, and a saddle search from its top, in PySCF (27 atoms): 16,890 s on 16 vCPUs (Intel Xeon).", "ωB97X-D3(BJ) saddle search and vibrations, and single points in four functionals, in PySCF (27 atoms): 18,266 s on 16 vCPUs (Intel Xeon).", "ωB97X-D3(BJ) relaxation of a complex, its vibrations, and single points in four functionals, in PySCF, 2 runs (27 atoms): 3,946 to 4,671 s each on 16 vCPUs (AMD EPYC)."]}